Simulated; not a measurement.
{"title": "Ordered monolayers of R–PO(OH)₂ (R = 12,12,12-trifluorododecyl) on bare Ni(111)", "method": "Plane-wave PAW DFT in VASP 6.6.1, at 0 K with no vibrations. rev-vdW-DF2 relaxed the structures, and r²SCAN+rVV10, optB88-vdW and BEEF-vdW are single points on those. The three vdW-DFs use VASP's recommended PAW datasets at 500 eV, and r²SCAN+rVV10 harder ones at 600 eV. The single points have real-space projectors, a dipole correction and on a metal a finer mesh of k-points than the relaxations. Smearing is Gaussian, of 0.15 eV on a metal and otherwise 0.03, and energies are extrapolated to none. At each density, rigid molecules with extended chains were packed from random starts, the learned potential PET-MAD-S with D3 relaxed and varied the best of those, and DFT relaxed the lowest few. The free molecule is the lowest of up to four conformers, with its chain extended. A second search on the potential began from the lowest arrangements of the heads and their protons that it had found with ethyl tails. The face is a ferromagnet, with collinear spins.", "known_errors": "This kind of calculation missed our marks against measured monolayers, each of which was compared at its measured density, or else at the one with the lowest energy per molecule. For 33 layers the change of work function was off by 0.5 to 0.6 eV (69 to 87%, by the functional), mostly too negative, which is about as poor as guessing one value. Only 8 of those were measured from a clean face, and there rev-vdW-DF2 was off by 0.4 eV (56%). The tilts of 22 were off by 23° (109%), mostly too large. The thicknesses of 13 were off by 18%, and the densities of 18 by 19%, both mostly too small. The energies are unchecked. A second, harder search of 55 random layers found a packing over 0.1 eV lower for 3 of them, by up to 0.3 eV (16%). It moved their changes of work function, which depend strongly on the packing, by about 0.14 eV (12%) on average, and by up to 1.6 eV. Finer k-points moved 16 layers' energies by at most 0.02 eV (0.3% on average). The layer is a perfect crystal with at most three molecules in its cell, on a flat face. So small a cell can space the heads unevenly, which overstates a layer's crowding. A real layer has disordered chains, domains and pinholes, and may rebuild the face, as thiolates do on Cu, Ag and Au by binding adatoms. The search started from the stated form of the head, with acidic protons free to move, so another form may be lower. No barrier to forming the layer, or to its falling apart, was calculated. The energies leave out the entropy that a gas loses on binding, and any solvent, so they don't by themselves say which density forms. ", "face": {"name": "bare Ni(111)", "made": "The slab was cut from the bulk crystal, with 4 atomic layers. The lowest 2 are held at the bulk's places. It keeps the lattice constants of r²SCAN+rVV10, and was relaxed again in each layer's own cell."}, "molecule": {"formula": "C₁₂H₂₄F₃O₃P", "smiles": "OP(=O)(O)CCCCCCCCCCCC(F)(F)F", "R": "12,12,12-trifluorododecyl"}, "equation": "R–PO(OH)₂ → RPO₃H* + ½ H₂", "notation": "* marks what is on the face, and a negative energy is downhill from the clean face and the gas. A tilt is from the face's normal, and the thickness runs from the clean face's highest atom to each molecule's highest, both other than H, and is averaged over the cell's molecules. The change of work function is that of the vacuum level over the face, against that under the slab. The change of moment is the whole cell's spin less the clean slab's, and is uncertain by about 0.2 μB, a third of a thiolate's.", "layers": [{"molecules_per_nm²": 4.81, "area_per_molecule_Å²": 20.8, "molecules_in_the_cell": 1, "k_points": "8×10, and 6×7 in r²SCAN+rVV10", "energy_of_the_equation_per_molecule_eV": {"rev-vdW-DF2": -2.32, "r²SCAN+rVV10": -2.74, "optB88-vdW": -2.89, "BEEF-vdW": -1.78}, "energy_per_area_in_rev-vdW-DF2_eV_per_nm²": -11.2, "change_of_work_function_eV": {"rev-vdW-DF2": 0.69, "r²SCAN+rVV10": 0.81, "optB88-vdW": 0.74, "BEEF-vdW": 0.9}, "change_of_moment_per_molecule_μB": {"rev-vdW-DF2": 0.2, "r²SCAN+rVV10": 0.1, "optB88-vdW": 0.2, "BEEF-vdW": 0.2}, "work_function_of_the_clean_slab_eV": {"rev-vdW-DF2": 5.36, "r²SCAN+rVV10": 5.02, "optB88-vdW": 5.39, "BEEF-vdW": 5.28}, "tilt_of_each_tail_degrees": [21], "thickness_Å": 18.2, "gauche_bonds_within_the_cell's_tails": 0, "each_molecule's_bonds_to_the_face_Å": ["O–Ni 1.95, O–Ni 2.00"], "packings_relaxed_with_the_potential": 231, "DFT's_other_packings_above_it_eV_per_molecule": [0.02, 0.02]}, {"molecules_per_nm²": 3.85, "area_per_molecule_Å²": 26.0, "molecules_in_the_cell": 1, "k_points": "7×10, and 5×8 in r²SCAN+rVV10", "energy_of_the_equation_per_molecule_eV": {"rev-vdW-DF2": -2.28, "r²SCAN+rVV10": -2.8, "optB88-vdW": -2.87, "BEEF-vdW": -1.46}, "energy_per_area_in_rev-vdW-DF2_eV_per_nm²": -8.8, "change_of_work_function_eV": {"rev-vdW-DF2": 0.27, "r²SCAN+rVV10": 0.35, "optB88-vdW": 0.32, "BEEF-vdW": 0.44}, "change_of_moment_per_molecule_μB": {"rev-vdW-DF2": 0.2, "r²SCAN+rVV10": 0.2, "optB88-vdW": 0.2, "BEEF-vdW": 0.2}, "work_function_of_the_clean_slab_eV": {"rev-vdW-DF2": 5.37, "r²SCAN+rVV10": 5.0, "optB88-vdW": 5.39, "BEEF-vdW": 5.28}, "tilt_of_each_tail_degrees": [51], "thickness_Å": 14.0, "gauche_bonds_within_the_cell's_tails": 0, "each_molecule's_bonds_to_the_face_Å": ["O–Ni 1.95, O–Ni 2.00"], "packings_relaxed_with_the_potential": 240, "DFT's_other_packings_above_it_eV_per_molecule": [0.01, 0.02]}, {"molecules_per_nm²": 3.21, "area_per_molecule_Å²": 31.2, "molecules_in_the_cell": 1, "k_points": "7×9, and 5×6 in r²SCAN+rVV10", "energy_of_the_equation_per_molecule_eV": {"rev-vdW-DF2": -2.41, "r²SCAN+rVV10": -2.82, "optB88-vdW": -2.96, "BEEF-vdW": -1.9}, "energy_per_area_in_rev-vdW-DF2_eV_per_nm²": -7.7, "change_of_work_function_eV": {"rev-vdW-DF2": -0.76, "r²SCAN+rVV10": -0.7, "optB88-vdW": -0.73, "BEEF-vdW": -0.6}, "change_of_moment_per_molecule_μB": {"rev-vdW-DF2": 0.1, "r²SCAN+rVV10": 0.3, "optB88-vdW": 0.1, "BEEF-vdW": 0.2}, "work_function_of_the_clean_slab_eV": {"rev-vdW-DF2": 5.38, "r²SCAN+rVV10": 5.02, "optB88-vdW": 5.38, "BEEF-vdW": 5.28}, "tilt_of_each_tail_degrees": [54], "thickness_Å": 13.5, "gauche_bonds_within_the_cell's_tails": 0, "each_molecule's_bonds_to_the_face_Å": ["O–Ni 1.95, O–Ni 1.99"], "packings_relaxed_with_the_potential": 239, "DFT's_other_packings_above_it_eV_per_molecule": [0.11, 0.24]}], "between_the_densities": {"molecules_per_nm²_with_the_lowest_energy_per_molecule": {"rev-vdW-DF2": 3.21, "r²SCAN+rVV10": 3.21, "optB88-vdW": 3.21, "BEEF-vdW": 3.21}, "one_density_is_within_0.05_eV_of_the_lowest_in_every_method": true, "energy_of_each_added_molecule_eV": {"from 3.21 to 3.85 per nm²": {"rev-vdW-DF2": -1.6, "r²SCAN+rVV10": -2.7, "optB88-vdW": -2.4, "BEEF-vdW": 0.7}, "from 3.85 to 4.81 per nm²": {"rev-vdW-DF2": -2.5, "r²SCAN+rVV10": -2.5, "optB88-vdW": -3.0, "BEEF-vdW": -3.0}}, "note": "An added molecule's energy is a small difference between two layers, which magnifies their errors several times."}, "structure_of_one_layer": {"molecules_per_nm²": 3.85, "cell_Å": [[-6.126, 2.122, 0.0], [0.0, -4.244, 0.0], [0.0, 0.0, 42.0]], "atoms_Å": ["Ni -1.23 -0.71 1.00 held", "Ni 0.00 -1.41 3.00 held", "Ni -4.90 -0.01 4.99", "Ni -3.70 -0.71 6.98", "Ni -2.45 -2.83 1.00 held", "Ni -1.23 -3.54 3.00 held", "Ni -6.13 2.12 5.01", "Ni -4.90 1.41 6.99", "Ni -4.90 1.41 1.00 held", "Ni -3.68 0.71 3.00 held", "Ni -2.43 0.01 5.06", "Ni -1.21 -0.70 7.07", "Ni 0.00 -2.83 1.00 held", "Ni -4.90 -1.41 3.00 held", "Ni -3.66 -2.13 5.03", "Ni -2.49 -2.84 7.15", "Ni -3.68 -0.71 1.00 held", "Ni -2.45 -1.41 3.00 held", "Ni -1.24 -2.12 5.04", "Ni -6.11 -0.71 6.97", "O -2.51 -2.81 9.14", "P -1.65 -1.74 9.86", "O -0.67 -1.02 8.91", "O -2.61 -0.69 10.55", "C -0.69 -2.53 11.15", "C 0.30 -1.62 11.89", "C 1.20 -2.43 12.82", "C 2.23 -1.58 13.56", "C 3.23 -2.41 14.36", "C 4.24 -1.57 15.15", "C 5.26 -2.41 15.92", "C 6.23 -1.57 16.75", "C 7.25 -2.42 17.51", "C 8.15 -1.59 18.43", "C 9.10 -2.48 19.24", "C 10.06 -1.72 20.12", "F 10.91 -2.54 20.79", "F 10.85 -0.87 19.38", "F 9.42 -0.96 21.05", "H -2.70 0.16 9.99", "H -0.14 -3.33 10.62", "H -1.38 -3.02 11.85", "H 0.93 -1.08 11.16", "H -0.25 -0.85 12.46", "H 0.58 -2.98 13.56", "H 1.73 -3.19 12.23", "H 1.72 -0.86 14.23", "H 2.78 -0.96 12.82", "H 3.78 -3.08 13.67", "H 2.69 -3.07 15.06", "H 4.76 -0.88 14.46", "H 3.69 -0.92 15.86", "H 5.83 -3.03 15.20", "H 4.73 -3.11 16.58", "H 5.66 -0.97 17.48", "H 6.75 -0.85 16.10", "H 7.88 -2.98 16.79", "H 6.72 -3.17 18.11", "H 8.73 -0.87 17.83", "H 7.52 -1.00 19.12", "H 9.71 -3.11 18.57", "H 8.53 -3.16 19.90"]}, "run_times": ["rev-vdW-DF2 relaxation of a molecule in VASP, with the learned potential PET-MAD-S choosing the steps, 4 runs (43 atoms): 434 to 1,027 s each on 32 vCPUs (AMD EPYC).", "single points of a molecule in VASP, in rev-vdW-DF2, optB88-vdW, BEEF-vdW (43 atoms): 532 s on 32 vCPUs (AMD EPYC).", "single points of a molecule in VASP, in r²SCAN+rVV10 (43 atoms): 418 s on 32 vCPUs (AMD EPYC).", "rev-vdW-DF2 relaxation of a molecule in VASP, with the learned potential PET-MAD-S choosing the steps (2 atoms): 160 s on 8 vCPUs (AMD EPYC).", "single points of a molecule in VASP, in rev-vdW-DF2, optB88-vdW, BEEF-vdW (2 atoms): 206 s on 8 vCPUs (AMD EPYC).", "single points of a molecule in VASP, in r²SCAN+rVV10 (2 atoms): 183 s on 8 vCPUs (AMD EPYC).", "search over packings with the learned potential PET-MAD-S and D3, 18 runs (28 to 66 atoms): 119 to 773 s each on 16 vCPUs (AMD EPYC, Intel Xeon).", "rev-vdW-DF2 relaxation in VASP, with the learned potential PET-MAD-S choosing the steps, 9 runs (58 to 66 atoms): 3,508 to 13,734 s each on 32 vCPUs (AMD EPYC, Intel Xeon).", "rev-vdW-DF2 relaxation in VASP, with the learned potential PET-MAD-S choosing the steps, 8 runs (16 to 24 atoms): 997 to 2,509 s each on 16 vCPUs (AMD EPYC, Intel Xeon).", "single points in VASP, in rev-vdW-DF2, optB88-vdW, BEEF-vdW, with spin, 10 runs (16 to 66 atoms): 2,346 to 8,196 s each on 32 vCPUs (AMD EPYC, Intel Xeon).", "single points in VASP, in r²SCAN+rVV10, with spin, 6 runs (16 to 66 atoms): 3,014 to 14,520 s each on 32 vCPUs (AMD EPYC)."]}